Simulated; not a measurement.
{"property": "wetting of a surface by a metal: the energies of its first pseudomorphic layers", "metal": "Mo", "substrate": "Nb(100)", "series": ["Whole layers on Nb(100), by the metal", "Whole layers of Mo, by the substrate"], "slab": "The slab was cut from the bulk crystal, and its lowest 2 atoms are held. Its cell has 10 atoms.", "method": "Plane-wave PAW DFT, with a dipole correction, a 15×15 k-mesh and 0.15 eV of Gaussian smearing, from which the energies are extrapolated to none. r²SCAN+rVV10 (cutoff 450 eV) chose the structures. PBEsol (420 eV), rev-vdW-DF2 (420 eV) and RPBE (420 eV) relaxed those again wherever they give a value, with no wider search. Each of these has its own lattice constant. In the DFT code each final energy had a search for lower electronic states with collinear spins, which doesn't try every magnetic order. There is no spin–orbit, zero-point or thermal term, and no vibrations were calculated. The free atom is in each method's lowest state, which needn't be the real atom's.", "search": "Each layer has one atom in the face's smallest cell. It was relaxed from each deep hollow of the best stack so far. Each method then relaxed the best again from a shifted start with no symmetry, while the other places may be saddles. The buried layer began as the first, with its atom and the substrate's top one swapped. The face's smallest cell allows nothing with a longer period, such as a slightly denser or looser layer, a dislocation, a ripple, or an alloy or antiferromagnetic order within a layer, any of which could lie lower. The clean face is unreconstructed too, which favours wetting where the real one reconstructs.", "definitions": "A layer's energy is the best stack's with it less the best without it, for each atom, over the unstrained bulk metal. If the first is negative, a whole layer is lower than large islands on this bare surface, so the metal wets it in equilibrium. If it's positive, this pseudomorphic layer alone doesn't wet.", "known_errors": "This method missed our own mark against measurements. In r²SCAN+rVV10 the first layer's sign gave the observed growth in 29 of 35 pairs, and wrongly said 'wets' in 1 and 'does not wet' in 5, while guessing that metals alone are wetted gets 29. Most of the latter misses are cobalt's. Real growth needn't be in equilibrium, and no nitride or carbide was among those pairs. On twelve of their own faces, metals' layers, which should be zero, were within 0.04 eV of it (about 1% of their cohesive energies). The smallest cell can hold a layer that isn't stable. Growing a stack layer by layer can miss a lower one. ", "layers'_energies_over_the_bulk_metal_eV": {"layer 1": {"r²SCAN+rVV10": 0.42, "PBEsol": 0.44, "rev-vdW-DF2": 0.41, "RPBE": 0.37}, "layer 2": {"r²SCAN+rVV10": 0.13, "PBEsol": 0.07, "rev-vdW-DF2": 0.07, "RPBE": 0.1}, "layer 3": {"r²SCAN+rVV10": 0.18, "PBEsol": 0.14, "rev-vdW-DF2": 0.14, "RPBE": 0.15}}, "agreement_on_the_sign": {"layer 1": "all 4 methods agree", "layer 2": "all 4 methods agree", "layer 3": "all 4 methods agree"}, "first_layer's_change_of_the_surface_energy_J_per_m2": {"r²SCAN+rVV10": 0.63, "PBEsol": 0.65, "rev-vdW-DF2": 0.6, "RPBE": 0.54}, "first_layer's_binding_against_free_atoms_eV": {"r²SCAN+rVV10": 5.56, "PBEsol": 6.68, "rev-vdW-DF2": 6.35, "RPBE": 5.28}, "first_layer_buried_under_the_substrate's_top_layer_over_lying_on_it_eV": {"r²SCAN+rVV10": -0.58, "PBEsol": -0.58, "rev-vdW-DF2": -0.55, "RPBE": -0.51}, "free_atom's_unpaired_electrons": {"r²SCAN+rVV10": 6.0, "PBEsol": 6.0, "rev-vdW-DF2": 6.0, "RPBE": 6.0}, "bulk_metal_cohesive_energy_eV": {"r²SCAN+rVV10": 5.99, "PBEsol": 7.12, "rev-vdW-DF2": 6.76, "RPBE": 5.65}, "in_r²SCAN+rVV10": {"surface_cell_ang": [[3.294, 0.0], [0.0, 3.294]], "bulk_metal": "bcc, with a = 3.143 Å", "principal_strains_of_the_layers_percent": {"against its own bcc (100)": [4.8, 4.8]}, "clean_slab": {"work_function_eV": 3.65}, "with 1 layer": {"neighbours_beneath_from_the_first_layer_up": ["3 Nb at 2.67 Å, 1 Nb at 2.68 Å and 1 Nb at 3.03 Å, and straight above Nb at a depth of 3.03 Å"], "bader_charges_from_the_first_layer_up_e": [-0.48], "Hirshfeld_moments_from_the_first_layer_up_muB": [1.07], "top_layer's_d_band_centre_within_-10_to_8_eV_of_the_Fermi_level_eV": 0.22, "work_function_eV": 3.75, "atoms_ang": ["Nb 0.000 0.000 2.000", "Nb 1.647 1.647 3.647", "Nb -0.001 -0.001 5.242", "Nb 1.645 1.645 6.952", "Nb -0.004 -0.004 8.572", "Nb 1.642 1.642 10.213", "Nb -0.005 -0.005 11.896", "Nb 1.642 1.642 13.494", "Nb -0.006 -0.006 15.146", "Nb 1.641 1.641 16.862", "Mo 3.288 3.288 18.177"]}, "with 2 layers": {"neighbours_beneath_from_the_first_layer_up": ["4 Nb at 2.86 Å and 1 Nb at 3.31 Å, and straight above Nb at a depth of 3.31 Å", "4 Mo at 2.66 Å and 1 Nb at 2.94 Å, and straight above Nb at a depth of 2.94 Å"], "bader_charges_from_the_first_layer_up_e": [-0.22, -0.15], "Hirshfeld_moments_from_the_first_layer_up_muB": [-0.22, 1.03], "top_layer's_d_band_centre_within_-10_to_8_eV_of_the_Fermi_level_eV": -0.06, "work_function_eV": 3.88, "atoms_ang": ["Nb 0.000 0.000 2.000", "Nb 1.647 1.647 3.647", "Nb 0.000 0.000 5.244", "Nb 1.645 1.645 6.947", "Nb -0.003 -0.003 8.580", "Nb 1.643 1.643 10.220", "Nb -0.005 -0.005 11.878", "Nb 1.642 1.642 13.537", "Nb -0.006 -0.006 15.145", "Nb 1.641 1.641 16.786", "Mo 3.288 3.288 18.452", "Mo 4.934 4.934 19.727"]}, "with 3 layers": {"neighbours_beneath_from_the_first_layer_up": ["4 Nb at 2.78 Å and 1 Nb at 3.19 Å, and straight above Nb at a depth of 3.19 Å", "4 Mo at 2.83 Å and 1 Nb at 3.14 Å, and straight above Nb at a depth of 3.14 Å", "1 Mo at 2.65 Å, 3 Mo at 2.66 Å and 1 Mo at 2.88 Å, and straight above Mo at a depth of 2.88 Å"], "bader_charges_from_the_first_layer_up_e": [-0.27, 0.04, -0.13], "Hirshfeld_moments_from_the_first_layer_up_muB": [0.16, -0.23, 1.05], "top_layer's_d_band_centre_within_-10_to_8_eV_of_the_Fermi_level_eV": -0.03, "work_function_eV": 3.83, "atoms_ang": ["Nb 0.000 0.000 2.000", "Nb 1.647 1.647 3.647", "Nb 0.000 0.000 5.245", "Nb 1.648 1.648 6.953", "Nb 0.002 0.002 8.575", "Nb 1.650 1.650 10.218", "Nb 0.003 0.003 11.884", "Nb 1.651 1.651 13.509", "Nb 0.004 0.004 15.150", "Nb 1.651 1.651 16.811", "Mo 3.298 3.298 18.338", "Mo 4.945 4.945 19.947", "Mo 6.591 6.591 21.222"]}, "with the buried layer": {"top_atoms_ang": ["Nb 1.648 1.648 13.473", "Nb 0.001 0.001 15.166", "Mo 1.647 1.647 16.787", "Nb 3.294 3.294 18.160"]}}, "run_times": ["r²SCAN+rVV10 relaxation of a bulk metal in the DFT code, 2 runs (1 atoms): 9 to 10 s each on 8 vCPUs (AMD EPYC).", "r²SCAN+rVV10 relaxation of a clean slab (10 atoms): 132 s on 16 vCPUs (AMD EPYC).", "r²SCAN+rVV10 relaxation of whole layers, with the search for lower states, in the DFT code, 4 runs (11 to 13 atoms): 276 to 583 s each on 8 vCPUs (AMD EPYC).", "r²SCAN+rVV10 relaxation of whole layers from a shifted start, with no symmetry, in the DFT code, 8 runs (11 to 13 atoms): 80 to 729 s each on 8 vCPUs (AMD EPYC).", "PBEsol relaxation of a bulk metal in the DFT code, 2 runs (1 atoms): 7 to 8 s each on 8 vCPUs (AMD EPYC).", "PBEsol relaxation of a clean slab (10 atoms): 10 s on 16 vCPUs (AMD EPYC).", "PBEsol relaxation of whole layers, with the search for lower states, in the DFT code, 4 runs (11 to 13 atoms): 110 to 145 s each on 8 vCPUs (AMD EPYC).", "PBEsol relaxation of whole layers from a shifted start, with no symmetry, in the DFT code, 4 runs (11 to 13 atoms): 53 to 121 s each on 8 vCPUs (AMD EPYC, Intel Xeon).", "rev-vdW-DF2 relaxation of a bulk metal in the DFT code, 2 runs (1 atoms): 7 to 9 s each on 8 vCPUs (AMD EPYC).", "rev-vdW-DF2 relaxation of a clean slab (10 atoms): 12 s on 16 vCPUs (AMD EPYC).", "rev-vdW-DF2 relaxation of whole layers, with the search for lower states, in the DFT code, 4 runs (11 to 13 atoms): 90 to 206 s each on 8 vCPUs (AMD EPYC).", "rev-vdW-DF2 relaxation of whole layers from a shifted start, with no symmetry, in the DFT code, 4 runs (11 to 13 atoms): 55 to 179 s each on 8 vCPUs (AMD EPYC).", "RPBE relaxation of a bulk metal in the DFT code, 2 runs (1 atoms): 7 to 8 s each on 8 vCPUs (AMD EPYC).", "RPBE relaxation of a clean slab (10 atoms): 11 s on 16 vCPUs (AMD EPYC).", "RPBE relaxation of whole layers, with the search for lower states, in the DFT code, 4 runs (11 to 13 atoms): 106 to 232 s each on 8 vCPUs (AMD EPYC).", "RPBE relaxation of whole layers from a shifted start, with no symmetry, in the DFT code, 4 runs (11 to 13 atoms): 52 to 423 s each on 8 vCPUs (AMD EPYC, Intel Xeon).", "r²SCAN+rVV10 single point of a clean slab, with the search for lower states, in the DFT code (10 atoms): 108 s on 16 vCPUs (AMD EPYC).", "r²SCAN+rVV10 states of a free atom in the DFT code (1 atoms): 25 s on 8 vCPUs (AMD EPYC).", "PBEsol single point of a clean slab, with the search for lower states, in the DFT code (10 atoms): 41 s on 16 vCPUs (AMD EPYC).", "PBEsol states of a free atom in the DFT code (1 atoms): 10 s on 8 vCPUs (AMD EPYC).", "rev-vdW-DF2 single point of a clean slab, with the search for lower states, in the DFT code (10 atoms): 47 s on 16 vCPUs (AMD EPYC).", "rev-vdW-DF2 states of a free atom in the DFT code (1 atoms): 18 s on 8 vCPUs (AMD EPYC).", "RPBE single point of a clean slab, with the search for lower states, in the DFT code (10 atoms): 49 s on 16 vCPUs (AMD EPYC).", "RPBE states of a free atom in the DFT code (1 atoms): 9 s on 8 vCPUs (AMD EPYC)."]}